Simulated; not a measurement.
{"formula": "Zr3Mn2In", "space_group": "P4/mmm", "property": "plasma frequency and Fermi velocity", "method": {"name": "r²SCAN", "program": "The DFT code and BoltzTraP2 26.3.1", "known_error": "In our tests on 28 metals, its plasma frequencies missed the measured ones by 13% in the median and were mostly too high, most of all in the magnets Fe and FeSn, at 1.7 and 2.6 times the measured."}, "notes": ["BoltzTraP2 interpolated the bands from 638 irreducible k-points. The sums over the Fermi surface are at 300 K, without spin–orbit coupling. The plasma frequency is Drude's, unscreened. All electrons are taken to have one mean free path λ, which isn't calculated. Correlations that make electrons heavier are left out.", "These are the figures of the magnetic order that is given, and can change much with that order.", "The remaining notes are on the crystal's structure and ground state.", "r²SCAN can give a metal moments that are too large, or that the real one lacks, and can choose the wrong order.", "r²SCAN's large moments on Mn made several metals' volumes over 5% too large in our tests."], "caution": "The crystal's structure or ground state is in some doubt; see the notes after the results.", "structure": {"cell": {"a": 3.12, "c": 12.388}, "sites": [["Zr", "1a", 0, 0, 0], ["Zr", "2g", 0, 0, 0.3161], ["Mn", "2h", 0.5, 0.5, 0.1599], ["In", "1d", 0.5, 0.5, 0.5]], "relaxed_in": "r²SCAN", "starting_structure": "a guess, made by putting other elements into a known structure and scaling its cell"}, "values": {"plasma_frequency_eV": 3.36, "rms_fermi_velocity_1e5_m_per_s": 3.24, "resistivity_times_mean_free_path_1e-16_ohm_m2": 15.4, "lowest_plasma_frequency_eV": 1.45, "highest_plasma_frequency_eV": 3.98, "resistivity_times_mean_free_path_along_best_axis_1e-16_ohm_m2": 11.0, "resistivity_times_mean_free_path_along_worst_axis_1e-16_ohm_m2": 72.8}, "ground_state": {"method": "r²SCAN", "program": "dft", "energy_above_hull_meV_per_atom": 106, "magnetic_order": "antiferromagnetic"}, "notes_on_the_results": {"notes": ["The plasma frequency is 3.98 eV in the ab plane and 1.45 along c, with a root mean square of 3.36. On their own k-mesh, these sums have 0.82 states per eV and atom at the Fermi level.", "The resistivity times λ is 11.0 × 10⁻¹⁶ Ω m² in the ab plane and 72.8 along c, with a harmonic mean of 15.4.", "The remaining notes are on the crystal's structure and ground state.", "The crystal's relaxation moved far from the starting structure."]}, "run_times": {"this_property": ["r²SCAN single point with band energies, 7 runs (12 atoms, 392 k-points, spin-polarised): from 17 s (bands at 55 k-points) to 52 s (bands at 638 k-points) on 16 vCPUs (AMD EPYC), summing to 4.4 min.", "BoltzTraP2, band interpolation and Boltzmann transport, 4 runs (12 atoms, 18 bands): from 6 s (55 irreducible k-points) to 12 s (638 irreducible k-points) on 4 vCPUs (Intel Xeon), summing to 35 s.", "Together these used 72 vCPU-minutes."]}}